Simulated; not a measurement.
{"series": "Thermal ALD from WO2Cl2 and Si2H6", "what_changes": "the film or its face", "about": "These values are gathered from the members' own records, and the series may have further members that aren't given here. A pair of members is compared in the methods that have both. The methods disagree on it if two put it in opposite orders, each by more than any stated margin, and it's otherwise too close to tell if one is within that margin. Signs are counted likewise. A percentage is null where the mean size is within the margin. Agreement between methods doesn't show that they're right.", "quantities": [{"quantity": "the lowest temperature at which the film grows, limited or not, in K", "methods_and_checks": ["Our own mean-field simulations of thermal ALD on one face of the film, every 25 °C from 50 to 650 °C, with rate constants from plane-wave DFT: rev-vdW-DF2's structures and vibrations, and each functional's single points. Doses are 10 Pa of the precursor for 2 s and 100 Pa of each co-reactant for 10 s. optB88-vdW is close kin to rev-vdW-DF2, and RPBE has no dispersion, which can give a molecule a false barrier to landing. The model has only the film's own surface and buries free carbon only where a quantity says so, so it can miss the decomposition that ends a real window. It assumes that by-products never return, so that an uphill cycle can run, that a dose of Si or B limits itself, and that just one layer of a compound film can react in a cycle, and mixes freely. It also assumes that H and a co-reactant's own species don't crowd the precursor's, though in DFT's layers they do. Many windows rest on that, so a note gives rev-vdW-DF2's value with shared crowding where it differs. Each cycle has its own list of steps, whose choice can change a carbon-bearing precursor's growth hundreds of times, and decide whether there is any. A full layer can jam, since a step's products need their whole size in it, which can give a false lack of growth. Growth can be very sensitive to those sizes: making one residue 7% smaller cut one cycle's a hundredfold, and giving fragments that differ only in H their own sizes, in place of one, moved some onsets by over 200 K, in several functionals alike. Growth counts as the film's where it's near its composition, the precursor doesn't go on depositing with its residues, and no one foreign solid stays favoured, with over one atom a nm² of its foreign elements on the face, through all the doses (in unlimited growth, the precursor's) of the last cycle, or of most of the last ones where they swing. One usually is after some dose, so a real film may be impure. Growth doesn't count as self-limited where a longer dose of the precursor, or of a co-reactant with Al or Zn, was found to raise the deposit steeply, to several layers. All four functionals put every checked deposition from a halide, a carbonyl or RuO4 too far uphill, by about half of its enthalpy's mean size, so a lack of growth, or etching, may be false even where they agree. This model missed our pass mark against published processes (70% of each outcome right, and temperatures within 50 K, better than guessing their median and 75% in order). So did an earlier version, whose cases guided its changes. It ran at its own doses, on flat faces, and is fitted to no case, but wasn't built blind to any. Growth counted, self-limited or not, at any temperature that the paper tried, unless one foreign solid stayed favoured. The figures are rev-vdW-DF2's. Its new cases are too few for a pass. Of 6 processes that grew the metal, it grew it in 3, but all of those are just old cases with one more dose. In 6 that grew an oxide or a nitride, it grew no metal, but nothing else either. For 7 precursors, its temperatures of decomposition were a mean 219 K from the published ones (42% of the absolute temperature; +162 K with its sign), or 120 K (23%; +40 K) if their carbon can become graphite, against 85 K for guessing their median. Many of the published ones are only upper bounds, and one is disputed. On the old cases, which are no test of the changes, it grew the metal in 19 of the 24 that did (RPBE in 4, and rev-vdW-DF2 in 2 if every adsorbate crowds every other), and wrongly in 3 of the 11 that didn't. It was off by 78 K (16%; +58 K) in 18 lowest reported temperatures of growth, against 47 K for guessing, and by 267 K (50%; +255 K) in 8 of decomposition, or 126 K (24%; +37 K) with graphite, against 86 K. Temperatures outside 50 to 650 °C count as those ends, and without graphite 9 of the 15 precursors didn't decompose below 650 °C. Most of the processes that grew the metal burn the ligands of Ru, Rh or Ir, and none confirms the model's growth from a chloride, or of a silicide or an aluminide. The model also missed our pass mark on published processes for Co, Cu, Ni, Pt, W and four nitrides, with no silicide or aluminide among them. They were listed beforehand, but the model was then changed after runs on closely related cycles, and a few weren't calculated. In rev-vdW-DF2 it grew the metal in 13 of 15 that did (7 if every adsorbate crowds every other, and 4 in RPBE), though two of those were only a Cu precursor's own decomposition. The count stayed at 13 until more of nitrogen's steps were added, which made it 14, but that came after these results had been seen, so the gain is no test. It grew the metal in just 2 of 12 more that had been set aside as poorer tests. It grew a conducting nitride in 2 of 10 that did, and only from 450 °C. Of 28 that gave an oxide, another nitride or nothing, it wrongly grew the conductor in 11 (4 with that crowding), and nothing in 14. With O₂ or O₃ as the only co-reactant, all 12 processes of Co, Cu, Ni and W really gave oxides, but it gave the metal in 7. It was off by a mean 122 K (23% of the absolute temperature; +89 K with its sign) in 11 lowest reported temperatures of growth, most of all on the nitrides, against 79 K for guessing their median. In 11 temperatures of decomposition, many only bounds and none on Cu or Ni, it was off by 264 K (51%; +264 K), or 135 K (26%; +84 K) with graphite, against 66 K. Those figures count as 650 °C the 2 that didn't grow below that, and the 7 that didn't decompose (1 with graphite)."], "members": [{"member": "W(110)", "note": "None up to 923 K in rev-vdW-DF2, r²SCAN+rVV10 and optB88-vdW. With shared crowding, 873 K. The cycles already deposit from 848 K in rev-vdW-DF2 (solid SiO2), 848 K in optB88-vdW (solid SiO2) and 723 K in RPBE (solid SiO2), and only the favouring of that solid keeps this from counting. How much of it would form wasn't calculated. SiO or WO2Cl leaves as fast as its vapour pressure in the model allows at 550 to 650 °C in rev-vdW-DF2; 550 to 650 °C in optB88-vdW; 425 to 525 °C in RPBE. That rate is an upper bound, and the pressure can be several powers of ten off, so any etching, onset or end of growth there is unsure. In rev-vdW-DF2 WO2Cl2's dose is over 10,000 times its vapour pressure at 50 °C, so it would probably just condense there. The model doesn't let it, so any growth there may be false. Near or below the simulated amounts of O*, DFT's layers rebuild the face or react, so their saturation is unsure, and a real face may go on reacting.", "RPBE": 798.0}, {"member": "tetragonal WSi₂(112)", "note": "None up to 923 K in rev-vdW-DF2, r²SCAN+rVV10 and optB88-vdW. The cycles already deposit from 848 K in rev-vdW-DF2 (solid SiO2) and 848 K in optB88-vdW (solid SiO2), and only the favouring of that solid keeps this from counting. How much of it would form wasn't calculated. SiO leaves as fast as its vapour pressure in the model allows at 550 to 650 °C in rev-vdW-DF2; 550 to 650 °C in optB88-vdW; 425 to 500 °C in RPBE. That rate is an upper bound, and the pressure can be several powers of ten off, so any etching, onset or end of growth there is unsure. In rev-vdW-DF2 WO2Cl2's dose is over 10,000 times its vapour pressure at 50 °C, so it would probably just condense there. The model doesn't let it, so any growth there may be false. Near or below the simulated amounts of O* and Si*, DFT's layers rebuild the face or react, so their saturation is unsure, and a real face may go on reacting.", "RPBE": 923.0}]}, {"quantity": "the width of the film's window of self-limited growth up to 400 °C, in K (25 for each temperature in it)", "methods_and_checks": ["Our own mean-field simulations of thermal ALD on one face of the film, every 25 °C from 50 to 650 °C, with rate constants from plane-wave DFT: rev-vdW-DF2's structures and vibrations, and each functional's single points. Doses are 10 Pa of the precursor for 2 s and 100 Pa of each co-reactant for 10 s. optB88-vdW is close kin to rev-vdW-DF2, and RPBE has no dispersion, which can give a molecule a false barrier to landing. The model has only the film's own surface and buries free carbon only where a quantity says so, so it can miss the decomposition that ends a real window. It assumes that by-products never return, so that an uphill cycle can run, that a dose of Si or B limits itself, and that just one layer of a compound film can react in a cycle, and mixes freely. It also assumes that H and a co-reactant's own species don't crowd the precursor's, though in DFT's layers they do. Many windows rest on that, so a note gives rev-vdW-DF2's value with shared crowding where it differs. Each cycle has its own list of steps, whose choice can change a carbon-bearing precursor's growth hundreds of times, and decide whether there is any. A full layer can jam, since a step's products need their whole size in it, which can give a false lack of growth. Growth can be very sensitive to those sizes: making one residue 7% smaller cut one cycle's a hundredfold, and giving fragments that differ only in H their own sizes, in place of one, moved some onsets by over 200 K, in several functionals alike. Growth counts as the film's where it's near its composition, the precursor doesn't go on depositing with its residues, and no one foreign solid stays favoured, with over one atom a nm² of its foreign elements on the face, through all the doses (in unlimited growth, the precursor's) of the last cycle, or of most of the last ones where they swing. One usually is after some dose, so a real film may be impure. Growth doesn't count as self-limited where a longer dose of the precursor, or of a co-reactant with Al or Zn, was found to raise the deposit steeply, to several layers. All four functionals put every checked deposition from a halide, a carbonyl or RuO4 too far uphill, by about half of its enthalpy's mean size, so a lack of growth, or etching, may be false even where they agree. This model missed our pass mark against published processes (70% of each outcome right, and temperatures within 50 K, better than guessing their median and 75% in order). So did an earlier version, whose cases guided its changes. It ran at its own doses, on flat faces, and is fitted to no case, but wasn't built blind to any. Growth counted, self-limited or not, at any temperature that the paper tried, unless one foreign solid stayed favoured. The figures are rev-vdW-DF2's. Its new cases are too few for a pass. Of 6 processes that grew the metal, it grew it in 3, but all of those are just old cases with one more dose. In 6 that grew an oxide or a nitride, it grew no metal, but nothing else either. For 7 precursors, its temperatures of decomposition were a mean 219 K from the published ones (42% of the absolute temperature; +162 K with its sign), or 120 K (23%; +40 K) if their carbon can become graphite, against 85 K for guessing their median. Many of the published ones are only upper bounds, and one is disputed. On the old cases, which are no test of the changes, it grew the metal in 19 of the 24 that did (RPBE in 4, and rev-vdW-DF2 in 2 if every adsorbate crowds every other), and wrongly in 3 of the 11 that didn't. It was off by 78 K (16%; +58 K) in 18 lowest reported temperatures of growth, against 47 K for guessing, and by 267 K (50%; +255 K) in 8 of decomposition, or 126 K (24%; +37 K) with graphite, against 86 K. Temperatures outside 50 to 650 °C count as those ends, and without graphite 9 of the 15 precursors didn't decompose below 650 °C. Most of the processes that grew the metal burn the ligands of Ru, Rh or Ir, and none confirms the model's growth from a chloride, or of a silicide or an aluminide. The model also missed our pass mark on published processes for Co, Cu, Ni, Pt, W and four nitrides, with no silicide or aluminide among them. They were listed beforehand, but the model was then changed after runs on closely related cycles, and a few weren't calculated. In rev-vdW-DF2 it grew the metal in 13 of 15 that did (7 if every adsorbate crowds every other, and 4 in RPBE), though two of those were only a Cu precursor's own decomposition. The count stayed at 13 until more of nitrogen's steps were added, which made it 14, but that came after these results had been seen, so the gain is no test. It grew the metal in just 2 of 12 more that had been set aside as poorer tests. It grew a conducting nitride in 2 of 10 that did, and only from 450 °C. Of 28 that gave an oxide, another nitride or nothing, it wrongly grew the conductor in 11 (4 with that crowding), and nothing in 14. With O₂ or O₃ as the only co-reactant, all 12 processes of Co, Cu, Ni and W really gave oxides, but it gave the metal in 7. It was off by a mean 122 K (23% of the absolute temperature; +89 K with its sign) in 11 lowest reported temperatures of growth, most of all on the nitrides, against 79 K for guessing their median. In 11 temperatures of decomposition, many only bounds and none on Cu or Ni, it was off by 264 K (51%; +264 K), or 135 K (26%; +84 K) with graphite, against 66 K. Those figures count as 650 °C the 2 that didn't grow below that, and the 7 that didn't decompose (1 with graphite)."], "members": [{"member": "W(110)", "note": "SiO or WO2Cl leaves as fast as its vapour pressure in the model allows at 550 to 650 °C in rev-vdW-DF2; 550 to 650 °C in optB88-vdW; 425 to 525 °C in RPBE. That rate is an upper bound, and the pressure can be several powers of ten off, so any etching, onset or end of growth there is unsure. In rev-vdW-DF2 WO2Cl2's dose is over 10,000 times its vapour pressure at 50 °C, so it would probably just condense there. The model doesn't let it, so any growth there may be false. Near or below the simulated amounts of O*, DFT's layers rebuild the face or react, so their saturation is unsure, and a real face may go on reacting.", "rev-vdW-DF2": 0.0, "r²SCAN+rVV10": 0.0, "optB88-vdW": 0.0, "RPBE": 0.0}, {"member": "tetragonal WSi₂(112)", "note": "SiO leaves as fast as its vapour pressure in the model allows at 550 to 650 °C in rev-vdW-DF2; 550 to 650 °C in optB88-vdW; 425 to 500 °C in RPBE. That rate is an upper bound, and the pressure can be several powers of ten off, so any etching, onset or end of growth there is unsure. In rev-vdW-DF2 WO2Cl2's dose is over 10,000 times its vapour pressure at 50 °C, so it would probably just condense there. The model doesn't let it, so any growth there may be false. Near or below the simulated amounts of O* and Si*, DFT's layers rebuild the face or react, so their saturation is unsure, and a real face may go on reacting.", "rev-vdW-DF2": 0.0, "r²SCAN+rVV10": 0.0, "optB88-vdW": 0.0, "RPBE": 0.0}], "agreement": {"margin": 25.0, "all methods but RPBE": {"on_each_member's_sign": {"agree": 0, "disagree": 0, "too_close_to_tell": 2}, "on_each_pair's_order": {"agree": 0, "disagree": 0, "too_close_to_tell": 1}}, "all methods": {"on_each_member's_sign": {"agree": 0, "disagree": 0, "too_close_to_tell": 2}, "on_each_pair's_order": {"agree": 0, "disagree": 0, "too_close_to_tell": 1}}, "r²SCAN+rVV10 against rev-vdW-DF2": {"on_each_member's_sign": {"agree": 0, "disagree": 0, "too_close_to_tell": 2}, "on_each_pair's_order": {"agree": 0, "disagree": 0, "too_close_to_tell": 1}, "mean_difference": 0.0, "mean_absolute_difference_as_percent_of_the_mean_size": null, "mean_absolute_difference_in_changes_between_members_as_percent_of_their_mean_size": null}, "optB88-vdW against rev-vdW-DF2": {"on_each_member's_sign": {"agree": 0, "disagree": 0, "too_close_to_tell": 2}, "on_each_pair's_order": {"agree": 0, "disagree": 0, "too_close_to_tell": 1}, "mean_difference": 0.0, "mean_absolute_difference_as_percent_of_the_mean_size": null, "mean_absolute_difference_in_changes_between_members_as_percent_of_their_mean_size": null}, "RPBE against rev-vdW-DF2": {"on_each_member's_sign": {"agree": 0, "disagree": 0, "too_close_to_tell": 2}, "on_each_pair's_order": {"agree": 0, "disagree": 0, "too_close_to_tell": 1}, "mean_difference": 0.0, "mean_absolute_difference_as_percent_of_the_mean_size": null, "mean_absolute_difference_in_changes_between_members_as_percent_of_their_mean_size": null}}}]}